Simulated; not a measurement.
{"formula": "Na2PtTeO6", "space_group": "P-31c", "property": "effective masses", "method": {"name": "r²SCAN without spin–orbit coupling or phonons, as the bare bands' conductivity masses, averaged over each edge's carriers at 300 K", "program": "The DFT code and BoltzTraP2 26.3.1"}, "notes": ["A carrier's mass is the harmonic mean over directions.", "The distance to the next band is the least at one k-point, among the states within 0.1 eV of the edge.", "Spin–orbit coupling on its heavy atoms can change the masses markedly.", "Coordinates of k are in the reciprocal axes of the conventional cell.", "The remaining notes are on the crystal's structure and ground state.", "In our tests on compounds of Rh, Ir, Pd, Pt or Au with oxygen or a halogen, the gap in r²SCAN was typically 30 to 50% narrower than HSE06's, which may itself be too wide."], "caution": "Some of these results are doubtful; see the notes after them.", "values": {"electron_mass_mₑ": 2.0, "electron_masses_by_direction_mₑ": {"in the ab plane": 1.9, "along c": 2.3}, "electron_density_of_states_mass_mₑ": 3.1, "effective_density_of_conduction_states_at_300_K_per_cm3": 1.3e+20, "conduction_bottom_at": "near k = (0.66, −0.33, 0.28)", "distance_to_the_next_conduction_band_eV": 0.11, "hole_mass_mₑ": 13, "hole_masses_by_direction_mₑ": {"in the ab plane": 9.6, "along c": 34}, "hole_density_of_states_mass_mₑ": 21, "effective_density_of_valence_states_at_300_K_per_cm3": 2.5e+21, "valence_top_at": "M", "distance_to_the_next_valence_band_eV": 0.0}, "structure": {"cell": {"a": 5.258, "c": 10.469}, "sites": [["Na", "4f", "1/3", "2/3", 0.5356], ["Pt", "2c", "1/3", "2/3", 0.25], ["Te", "2a", 0, 0, 0.25], ["O", "12i", 0.0337, 0.3251, 0.1462]], "relaxed_in": "r²SCAN", "starting_structure": "a guess, made by putting other elements into another crystal's structure, and relaxing or resizing it with learned potentials"}, "ground_state": {"method": "r²SCAN", "program": "dft", "energy_above_hull_meV_per_atom": 0, "magnetic_order": "none"}, "notes_on_the_results": {"notes": ["HSE06 puts the valence top near k = (0.66, −0.33, 0.28), so the holes' masses may differ from these."], "on_the_method": {"known_error": "We have no test on bands as narrow as its holes', whose masses depend strongly on the functional, and whose real carriers often hop as small polarons."}}, "run_times": {"this_property": ["r²SCAN single point with band energies, 2 runs (20 atoms, 48 k-points): 7 s (bands at 1 k-point) and 23 s (bands at 35 k-points) on 4 vCPUs.", "r²SCAN single point with band energies, 4 runs (20 atoms, 48 k-points): from 5 s (bands at 41 k-points) to 36 s (bands at 320 k-points) on 16 vCPUs, summing to 91 s.", "BoltzTraP2, band interpolation and Boltzmann transport (20 atoms, 8 bands, 231 irreducible k-points): 6 s on 4 vCPUs (Intel Xeon).", "Together these used 27 vCPU-minutes."]}}